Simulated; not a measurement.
{"material": "I4/mmm Bi₂O₂Se(101) on Pnma BaH₂(100)", "family": "junctions of semiconductors and insulators", "design": {"substrate": "BaH2", "film": "Bi2O2Se", "fit": 1}, "method": "One abrupt interface between two stoichiometric slabs in vacuum, at 0 K, with the film strained to the substrate. Indices are on the axes of each space group's standard setting. Each crystal was relaxed beforehand in r²SCAN+rVV10 in VASP. The learned potential PET-MAD ranked its faces and endings, and with D3 chose the arrangement, and but for magnetic metals and some other magnets set the film's thinning and inner displacements and each slab's far face, which DFT holds as they are. r²SCAN+rVV10 in our DFT code (PAW, 480 eV, dipole correction) relaxed up to 6 Å on each side of the interface, and the same atoms of each slab alone, for up to three pairs of endings. The values are those of the pair with the highest work of separation less the cost of its two cuts, which is the potential's less what the bare slabs gain in DFT. Band edges are those of the unstrained bulk crystals in HSE06, plus any spin–orbit shift, lined up by the atoms' potentials in each slab's middle, and followed to the interface along any field there. The spin–orbit shifts of Bi₂O₂Se are HSE06's own, on that build. They're how far the whole zone's edges move, against the mean potential, when the coupling is turned on. The spin–orbit shifts of BaH₂ are from r²SCAN in VASP.", "check_against_measurements": {"summary": "The valence offsets were compared with published measurements on 103 pairs, whatever face was measured, and the conduction offsets on 40, many of them derived from measured gaps. They were 0.91 and 0.93 eV off (root mean square). Half of the valence offsets were within 0.38 eV, but 19 missed by over 1 eV, and the worst by 3.9 eV. Sorted afterwards, those with a face that is said to be made neutral by a partly filled plane, or with a warning of a field, did no better than predicting no change, and those with a gap of over 6 eV were about 1.2 eV off. The work and the dipole are unchecked. About a fifth of the library was added after this comparison: most of its magnets, ordered alloys and semimetals, every crystal of over 24 atoms, and those with Pr, Nd or a noble gas.", "properties": {"valence offset": {"bar": "missed, with a mean error in a change of 0.92 eV, against a bar of 0.35 and 1.76 for predicting no change", "least_change_taken_as_resolved": "0.95 eV"}, "conduction offset": {"bar": "missed, with a mean error in a change of 0.70 eV, against a bar of 0.35 and 1.42 for predicting no change", "least_change_taken_as_resolved": "0.95 eV"}}}, "known_limit": "Our DFT code often warns that a k-mesh, which is shifted off Γ, lacks the crystal's symmetry. For 107 bulk crystals with that warning, the HSE06 gaps were within 0.1 eV of VASP's. Its effect on the slabs is untested.", "warnings": ["Nothing tests how far the two crystals would react in time, or whether this interface could be grown. Other faces, endings or oxygen contents can give very different values."], "caution": "Some of these results are doubtful; see the notes after them.", "substrate": {"formula": "BaH2", "space_group": "Pnma", "lattice_lengths_A": [6.746, 4.127, 7.827], "face": "(100)", "cells_in_the_ending": 1, "outer_planes_before_relaxing": "H, H at 0.8 Å, Ba₂ at 1.5 Å, H at 2.2 Å", "on_the_relaxed_bare_face": "each element's outermost atom lies at a depth of 0.0 Å for H and 0.9 Å for Ba", "hse06_gap_eV": 3.79, "r2scan_rvv10_gap_without_spin_orbit_coupling_eV": 3.29, "spin_orbit_coupling_included": true, "bare_ionisation_energy_eV": 5.55, "bare_electron_affinity_eV": 1.75}, "film": {"formula": "Bi2O2Se", "space_group": "I4/mmm", "lattice_lengths_A": [3.884, 3.884, 12.224], "face": "(101)", "cells_in_the_ending": 1, "outer_planes_before_relaxing": "Bi, O at 0.4 Å, Se at 1.3 Å, O at 2.2 Å", "on_the_relaxed_bare_face": "each element's outermost atom lies at a depth of 0.0 Å for Bi, 0.2 Å for O and 1.0 Å for Se", "note": "The lattice lengths are the unstrained crystal's, and the bare levels the strained film's.", "hse06_gap_eV": 0.86, "r2scan_rvv10_gap_without_spin_orbit_coupling_eV": 0.85, "spin_orbit_coupling_included": true, "bare_ionisation_energy_eV": 4.77, "bare_electron_affinity_eV": 3.92}, "fit": "4 cells of Bi₂O₂Se(101) on 3 of BaH₂(100), with [010] along [001], in 96.9 Å² and 228 atoms; the film is strained by +0.7% and −3.5% in the plane and +1.2% along its normal", "values": {"valence_offset_eV": 0.57, "conduction_offset_eV": -2.37, "work_of_separation_J_per_m2": 0.58, "shortest_distance_across_A": 2.1, "interface_dipole_eV": -0.2, "alignment": "straddling (type I), with the lower conduction edge in Bi₂O₂Se and the higher valence edge in Bi₂O₂Se"}, "standard_errors": {}, "definitions": {"valence_offset_eV": "The film's valence edge less the substrate's.", "conduction_offset_eV": "The film's conduction edge less the substrate's.", "work_of_separation_J_per_m2": "The energy to part the interface into two relaxed slabs, with the film still strained.", "shortest_distance_across_A": "The shortest distance between an atom of the substrate and one of the film.", "interface_dipole_eV": "How far joining raises the film's levels against the substrate's, from where a common vacuum level puts them."}, "search": ["the learned potential PET-MAD, with D3's dispersion, relaxed 32 placings, and has a work of separation of 0.58 J/m² for this one", "BaH₂ ends, before relaxing and in one cell of its face, in H, H at 0.8 Å, Ba₂ at 1.5 Å, H at 2.2 Å", "Bi₂O₂Se ends, before relaxing and in one cell of its face, in Bi, O at 0.4 Å, Se at 1.3 Å, O at 2.2 Å"], "other_endings": [], "bonding": "shortest distance across 2.10 Å (Bi–H, the film's atom first); contacts within 1.17 times their covalent radii and 0.7 Å of both atoms' shortest: O–Ba 2.1 per nm² at 2.70–2.82 Å, Se–Ba 5.2 per nm² at 3.49–3.88 Å", "structure": {"cell_A": [[0.0, 7.827, 0.0], [-12.382, 0.0, 0.0], [0.0, 0.0, 56.0]], "symbols": "H H Ba Ba H H H H Ba Ba H H H H Ba Ba H H H H Ba Ba H H H H Ba Ba H H H H Ba Ba H H H H Ba Ba H H H H Ba Ba H H H H Ba Ba H H H H Ba Ba H H H H Ba Ba H H H H Ba Ba H H H H Ba Ba H H H H Ba Ba H H H H Ba Ba H H H H Ba Ba H H H H Ba Ba H H H H Ba Ba H H Bi O Se O Bi Bi O Se O Bi Bi O Se O Bi Bi O Se O Bi Bi O Se O Bi Bi O Se O Bi Bi O Se O Bi Bi O Se O Bi Bi O Se O Bi Bi O Se O Bi Bi O Se O Bi Bi O Se O Bi Bi O Se O Bi Bi O Se O Bi Bi O Se O Bi Bi O Se O Bi Bi O Se O Bi Bi O Se O Bi Bi O Se O Bi Bi O Se O Bi Bi O Se O Bi Bi O Se O Bi Bi O Se O Bi Bi O Se O Bi", "substrate_atoms": 108, "positions_from_the_learned_potential_A": [[-5.15, 5.33, 7.17], [-5.15, 0.62, 7.51], [-7.22, 6.83, 8.1], [-5.16, 3.04, 8.44], [-7.22, 4.38, 9.09], [-7.22, 1.41, 9.74], [-5.16, 6.38, 10.22], [-5.16, 3.36, 11.02], [-7.22, 4.82, 11.66], [-5.16, 0.87, 11.74], [-7.22, 7.28, 12.42], [-7.22, 2.49, 13.2], [-5.16, 5.34, 13.6], [-5.16, 0.55, 14.38], [-7.22, 6.93, 15.02], [-5.16, 3.02, 15.15], [-7.22, 4.46, 15.79], [-7.22, 1.43, 16.57], [-5.16, 6.4, 16.97], [-5.16, 3.36, 17.75], [-7.22, 4.81, 18.39], [-5.16, 0.89, 18.53], [-7.22, 7.28, 19.16], [-7.22, 2.49, 19.95], [-5.16, 5.34, 20.34], [-5.16, 0.55, 21.13], [-7.29, 6.86, 21.76], [-5.13, 3.16, 21.87], [-7.29, 4.39, 22.53], [-7.35, 1.39, 23.2], [-5.33, 6.12, 23.43], [-5.12, 3.4, 24.39], [-7.2, 4.65, 25.19], [-5.15, 0.76, 24.58], [-6.91, 7.1, 25.72], [-6.72, 2.19, 26.02], [-1.03, 5.33, 7.17], [-1.03, 0.62, 7.51], [-3.09, 6.83, 8.1], [-1.03, 3.04, 8.44], [-3.09, 4.38, 9.09], [-3.09, 1.41, 9.74], [-1.03, 6.38, 10.22], [-1.03, 3.36, 11.02], [-3.09, 4.82, 11.66], [-1.03, 0.87, 11.74], [-3.1, 7.28, 12.42], [-3.1, 2.49, 13.2], [-1.03, 5.34, 13.6], [-1.03, 0.55, 14.38], [-3.1, 6.93, 15.02], [-1.03, 3.02, 15.15], [-3.1, 4.46, 15.79], [-3.1, 1.43, 16.57], [-1.03, 6.4, 16.97], [-1.03, 3.36, 17.75], [-3.1, 4.81, 18.39], [-1.03, 0.89, 18.53], [-3.1, 7.28, 19.16], [-3.1, 2.49, 19.95], [-1.03, 5.34, 20.34], [-1.03, 0.55, 21.13], [-3.03, 6.89, 21.92], [-1.03, 3.0, 21.92], [-3.04, 4.44, 22.62], [-2.98, 1.53, 23.17], [-0.8, 6.38, 23.7], [-1.02, 3.35, 24.54], [-3.01, 4.61, 25.37], [-1.17, 0.83, 25.39], [-3.13, 7.1, 24.78], [-3.53, 2.05, 26.07], [-9.28, 5.33, 7.17], [-9.28, 0.62, 7.51], [-11.34, 6.83, 8.1], [-9.28, 3.04, 8.44], [-11.35, 4.38, 9.09], [-11.35, 1.41, 9.74], [-9.29, 6.38, 10.22], [-9.28, 3.36, 11.02], [-11.35, 4.82, 11.66], [-9.29, 0.87, 11.74], [-11.35, 7.28, 12.42], [-11.35, 2.49, 13.2], [-9.29, 5.34, 13.6], [-9.29, 0.55, 14.38], [-11.35, 6.93, 15.02], [-9.29, 3.02, 15.15], [-11.35, 4.46, 15.79], [-11.35, 1.43, 16.57], [-9.29, 6.4, 16.97], [-9.29, 3.36, 17.75], [-11.35, 4.81, 18.39], [-9.29, 0.89, 18.53], [-11.35, 7.28, 19.16], [-11.35, 2.49, 19.95], [-9.29, 5.34, 20.34], [-9.29, 0.55, 21.13], [-11.34, 6.98, 21.79], [-9.31, 2.94, 21.96], [-11.34, 4.47, 22.47], [-11.47, 1.46, 23.19], [-9.25, 6.29, 23.8], [-9.27, 3.33, 24.6], [-11.34, 4.88, 24.97], [-8.94, 0.9, 25.75], [-11.25, 7.31, 25.71], [-11.41, 2.28, 26.08], [-1.9, 2.01, 48.83], [-3.12, 0.04, 48.66], [-6.18, 1.99, 47.76], [-2.75, 1.99, 46.85], [-3.94, 0.04, 46.66], [-1.03, 1.99, 45.19], [-2.29, 0.04, 44.93], [-5.14, 1.99, 44.01], [-1.77, 1.99, 43.08], [-2.95, 0.03, 42.72], [-6.21, 0.05, 41.54], [-1.2, 0.04, 41.19], [-4.01, 1.99, 40.26], [-0.63, 1.99, 39.33], [-1.82, 0.03, 38.98], [-5.07, 0.05, 37.8], [-6.25, 1.99, 37.44], [-2.87, 1.99, 36.51], [-5.69, 0.04, 35.58], [-0.68, 0.03, 35.23], [-3.93, 0.05, 34.05], [-5.12, 1.99, 33.69], [-1.78, 2.0, 32.76], [-4.6, 0.07, 31.8], [-5.82, 2.05, 31.57], [-3.01, 0.09, 30.18], [-4.08, 2.08, 29.96], [-0.83, 2.0, 28.9], [-3.81, 0.13, 28.11], [-4.9, 2.14, 27.83], [-8.09, 3.96, 48.83], [-9.31, 1.99, 48.66], [-12.37, 3.94, 47.76], [-8.94, 3.95, 46.85], [-10.13, 2.0, 46.66], [-7.22, 3.95, 45.19], [-8.48, 1.99, 44.93], [-11.34, 3.95, 44.01], [-7.96, 3.95, 43.08], [-9.14, 1.99, 42.72], [-0.01, 2.01, 41.54], [-7.39, 1.99, 41.19], [-10.2, 3.95, 40.26], [-6.82, 3.95, 39.33], [-8.01, 1.99, 38.98], [-11.26, 2.01, 37.8], [-0.06, 3.95, 37.44], [-9.06, 3.95, 36.51], [-11.88, 1.99, 35.58], [-6.87, 1.99, 35.23], [-10.13, 2.01, 34.05], [-11.31, 3.95, 33.69], [-7.95, 3.95, 32.75], [-10.83, 1.98, 31.86], [-12.02, 3.94, 31.6], [-9.13, 1.91, 30.25], [-10.33, 3.87, 29.98], [-6.97, 4.07, 28.9], [-9.69, 1.89, 28.11], [-11.17, 3.44, 27.92], [-1.9, 5.92, 48.83], [-3.12, 3.95, 48.66], [-6.18, 5.9, 47.76], [-2.75, 5.91, 46.85], [-3.94, 3.95, 46.66], [-1.03, 5.91, 45.19], [-2.29, 3.95, 44.93], [-5.14, 5.9, 44.01], [-1.77, 5.91, 43.08], [-2.95, 3.94, 42.72], [-6.21, 3.96, 41.54], [-1.2, 3.95, 41.19], [-4.01, 5.9, 40.26], [-0.63, 5.91, 39.33], [-1.82, 3.94, 38.98], [-5.07, 3.96, 37.8], [-6.25, 5.91, 37.44], [-2.87, 5.9, 36.51], [-5.69, 3.95, 35.58], [-0.68, 3.94, 35.23], [-3.93, 3.96, 34.05], [-5.12, 5.91, 33.69], [-1.8, 5.9, 32.7], [-4.6, 3.99, 31.82], [-5.89, 5.91, 31.6], [-2.96, 4.03, 30.07], [-4.19, 5.97, 29.91], [-1.05, 5.83, 27.92], [-3.74, 4.04, 27.99], [-5.18, 6.17, 27.98], [-8.09, 0.05, 48.83], [-9.31, 5.91, 48.66], [-12.37, 0.03, 47.76], [-8.94, 0.04, 46.85], [-10.13, 5.91, 46.66], [-7.22, 0.04, 45.19], [-8.48, 5.91, 44.93], [-11.34, 0.03, 44.01], [-7.96, 0.04, 43.08], [-9.14, 5.9, 42.72], [-0.01, 5.92, 41.54], [-7.39, 5.91, 41.19], [-10.2, 0.03, 40.26], [-6.82, 0.04, 39.33], [-8.01, 5.9, 38.98], [-11.26, 5.92, 37.8], [-0.06, 0.04, 37.44], [-9.06, 0.03, 36.51], [-11.88, 5.91, 35.58], [-6.87, 5.9, 35.23], [-10.13, 5.92, 34.05], [-11.31, 0.04, 33.69], [-7.95, 0.04, 32.78], [-10.86, 5.88, 31.86], [-12.02, 0.02, 31.61], [-9.12, 5.84, 30.03], [-10.36, 7.81, 30.03], [-6.99, 0.08, 29.04], [-9.85, 5.95, 27.95], [-11.32, 7.52, 27.95]], "relaxed_positions_A": [[-5.15, 5.33, 7.17], [-5.15, 0.62, 7.51], [-7.22, 6.83, 8.1], [-5.16, 3.04, 8.44], [-7.22, 4.38, 9.09], [-7.22, 1.41, 9.74], [-5.16, 6.38, 10.22], [-5.16, 3.36, 11.02], [-7.22, 4.82, 11.66], [-5.16, 0.87, 11.74], [-7.22, 7.28, 12.42], [-7.22, 2.49, 13.2], [-5.16, 5.34, 13.6], [-5.16, 0.55, 14.38], [-7.22, 6.93, 15.02], [-5.16, 3.02, 15.15], [-7.22, 4.46, 15.79], [-7.22, 1.43, 16.57], [-5.16, 6.4, 16.97], [-5.16, 3.36, 17.75], [-7.22, 4.81, 18.39], [-5.16, 0.89, 18.53], [-7.22, 7.28, 19.16], [-7.22, 2.49, 19.95], [-5.16, 5.34, 20.34], [-5.16, 0.55, 21.13], [-7.3, 6.86, 21.72], [-5.12, 3.17, 21.82], [-7.3, 4.39, 22.53], [-7.41, 1.38, 23.25], [-5.34, 6.06, 23.44], [-5.1, 3.38, 24.37], [-7.17, 4.65, 25.13], [-5.15, 0.74, 24.48], [-6.75, 7.08, 25.86], [-6.59, 2.19, 26.05], [-1.03, 5.33, 7.17], [-1.03, 0.62, 7.51], [-3.09, 6.83, 8.1], [-1.03, 3.04, 8.44], [-3.09, 4.38, 9.09], [-3.09, 1.41, 9.74], [-1.03, 6.38, 10.22], [-1.03, 3.36, 11.02], [-3.09, 4.82, 11.66], [-1.03, 0.87, 11.74], [-3.1, 7.28, 12.42], [-3.1, 2.49, 13.2], [-1.03, 5.34, 13.6], [-1.03, 0.55, 14.38], [-3.1, 6.93, 15.02], [-1.03, 3.02, 15.15], [-3.1, 4.46, 15.79], [-3.1, 1.43, 16.57], [-1.03, 6.4, 16.97], [-1.03, 3.36, 17.75], [-3.1, 4.81, 18.39], [-1.03, 0.89, 18.53], [-3.1, 7.28, 19.16], [-3.1, 2.49, 19.95], [-1.03, 5.34, 20.34], [-1.03, 0.55, 21.13], [-3.02, 6.88, 21.85], [-1.01, 3.0, 21.88], [-3.02, 4.44, 22.59], [-2.94, 1.53, 23.19], [-0.83, 6.39, 23.72], [-1.0, 3.34, 24.54], [-3.02, 4.61, 25.32], [-1.19, 0.84, 25.34], [-3.15, 7.09, 24.8], [-3.64, 2.03, 26.12], [-9.28, 5.33, 7.17], [-9.28, 0.62, 7.51], [-11.34, 6.83, 8.1], [-9.28, 3.04, 8.44], [-11.35, 4.38, 9.09], [-11.35, 1.41, 9.74], [-9.29, 6.38, 10.22], [-9.28, 3.36, 11.02], [-11.35, 4.82, 11.66], [-9.29, 0.87, 11.74], [-11.35, 7.28, 12.42], [-11.35, 2.49, 13.2], [-9.29, 5.34, 13.6], [-9.29, 0.55, 14.38], [-11.35, 6.93, 15.02], [-9.29, 3.02, 15.15], [-11.35, 4.46, 15.79], [-11.35, 1.43, 16.57], [-9.29, 6.4, 16.97], [-9.29, 3.36, 17.75], [-11.35, 4.81, 18.39], [-9.29, 0.89, 18.53], [-11.35, 7.28, 19.16], [-11.35, 2.49, 19.95], [-9.29, 5.34, 20.34], [-9.29, 0.55, 21.13], [-11.34, 6.99, 21.75], [-9.31, 2.94, 21.94], [-11.32, 4.5, 22.43], [-11.46, 1.45, 23.29], [-9.2, 6.37, 23.87], [-9.27, 3.32, 24.66], [-11.33, 4.9, 24.92], [-8.89, 0.9, 25.74], [-11.23, 7.33, 25.79], [-11.43, 2.34, 26.08], [-1.91, 1.99, 48.82], [-3.13, 0.02, 48.64], [-6.19, 1.97, 47.74], [-2.76, 1.98, 46.83], [-3.95, 0.03, 46.64], [-1.04, 1.98, 45.18], [-2.3, 0.02, 44.91], [-5.15, 1.98, 43.99], [-1.78, 1.98, 43.06], [-2.96, 0.02, 42.71], [-6.22, 0.04, 41.53], [-1.21, 0.02, 41.17], [-4.02, 1.98, 40.25], [-0.64, 1.98, 39.31], [-1.83, 0.02, 38.96], [-5.08, 0.04, 37.78], [-6.26, 1.98, 37.43], [-2.88, 1.98, 36.5], [-5.7, 0.02, 35.57], [-0.69, 0.02, 35.21], [-3.95, 0.04, 34.03], [-5.13, 1.98, 33.68], [-1.77, 1.98, 32.79], [-4.61, 0.05, 31.8], [-5.81, 2.03, 31.55], [-3.04, 0.06, 30.12], [-4.07, 2.06, 29.98], [-0.88, 2.02, 28.84], [-3.83, 0.09, 28.09], [-4.95, 2.11, 27.77], [-8.1, 3.95, 48.82], [-9.32, 1.98, 48.64], [-12.38, 3.93, 47.74], [-8.95, 3.94, 46.83], [-10.14, 1.98, 46.64], [-7.24, 3.94, 45.18], [-8.49, 1.98, 44.91], [-11.35, 3.93, 43.99], [-7.97, 3.94, 43.06], [-9.15, 1.98, 42.71], [-0.03, 1.99, 41.53], [-7.4, 1.98, 41.17], [-10.21, 3.93, 40.25], [-6.83, 3.94, 39.31], [-8.02, 1.98, 38.96], [-11.27, 1.99, 37.78], [-0.07, 3.94, 37.43], [-9.07, 3.93, 36.5], [-11.89, 1.98, 35.57], [-6.88, 1.98, 35.21], [-10.14, 1.99, 34.03], [-11.32, 3.94, 33.68], [-7.95, 3.94, 32.79], [-10.86, 1.97, 31.86], [-12.03, 3.93, 31.59], [-9.16, 1.9, 30.22], [-10.34, 3.85, 29.99], [-7.02, 4.04, 28.88], [-9.74, 1.86, 28.1], [-11.19, 3.44, 27.88], [-1.91, 5.91, 48.82], [-3.13, 3.94, 48.64], [-6.19, 5.89, 47.74], [-2.76, 5.89, 46.83], [-3.95, 3.94, 46.64], [-1.04, 5.89, 45.18], [-2.3, 3.94, 44.91], [-5.15, 5.89, 43.99], [-1.78, 5.89, 43.06], [-2.96, 3.93, 42.71], [-6.22, 3.95, 41.53], [-1.21, 3.94, 41.17], [-4.02, 5.89, 40.25], [-0.64, 5.89, 39.31], [-1.83, 3.93, 38.96], [-5.08, 3.95, 37.78], [-6.26, 5.9, 37.43], [-2.88, 5.89, 36.5], [-5.7, 3.94, 35.57], [-0.69, 3.93, 35.21], [-3.95, 3.95, 34.03], [-5.13, 5.9, 33.68], [-1.8, 5.89, 32.76], [-4.62, 3.97, 31.81], [-5.89, 5.9, 31.58], [-2.98, 4.0, 30.0], [-4.22, 5.95, 29.88], [-1.06, 5.8, 27.95], [-3.79, 4.02, 27.97], [-5.21, 6.16, 27.95], [-8.1, 0.04, 48.82], [-9.32, 5.89, 48.64], [-12.38, 0.02, 47.74], [-8.95, 0.02, 46.83], [-10.14, 5.9, 46.64], [-7.24, 0.02, 45.18], [-8.49, 5.89, 44.91], [-11.35, 0.02, 43.99], [-7.97, 0.02, 43.06], [-9.15, 5.89, 42.71], [-0.03, 5.91, 41.53], [-7.4, 5.9, 41.17], [-10.21, 0.02, 40.25], [-6.83, 0.02, 39.31], [-8.02, 5.89, 38.96], [-11.27, 5.91, 37.78], [-0.07, 0.02, 37.43], [-9.07, 0.02, 36.5], [-11.89, 5.89, 35.57], [-6.88, 5.89, 35.21], [-10.14, 5.91, 34.03], [-11.32, 0.02, 33.68], [-7.95, 0.03, 32.82], [-10.88, 5.87, 31.87], [-12.03, 0.0, 31.61], [-9.11, 5.82, 30.0], [-10.35, 7.8, 30.07], [-7.0, 0.05, 29.08], [-9.86, 5.96, 27.96], [-11.33, 7.52, 27.94]], "largest_force_eV_per_A": 0.069}, "notes_on_the_results": {"warnings": ["The comparison with measurements had no search of the whole zone, and took every spin–orbit shift from r²SCAN, so it doesn't test how the edges of BaH₂ and Bi₂O₂Se are found here."]}, "run_times": ["structure search with the learned potential PET-MAD and D3 (228 atoms): 668 s on 16 vCPUs (AMD EPYC).", "r²SCAN+rVV10 potentials and edges of a bulk crystal in our DFT code, 2 runs (5 to 12 atoms): 5 to 6 s each on 16 vCPUs (AMD EPYC).", "HSE06 band edges of a bulk crystal in our DFT code, 2 runs (5 to 12 atoms): 6 to 14 s each on 16 vCPUs (AMD EPYC, Intel Xeon).", "r²SCAN+rVV10 relaxation of a slab in our DFT code, 3 runs (108 to 228 atoms): 169 to 1,474 s each on 16 vCPUs (Intel Xeon).", "r²SCAN+rVV10 single point of a slab in our DFT code, 3 runs (108 to 228 atoms): 57 to 545 s each on 16 vCPUs (Intel Xeon).", "HSE06 band edges of BaH₂, at listed points and over the zone, in our DFT code (12 atoms): 13 s on 16 vCPUs (Intel Xeon).", "HSE06 band edges of Bi₂O₂Se, at listed points and over the zone, in our DFT code (5 atoms): 14 s on 16 vCPUs (AMD EPYC).", "HSE06 band edges of Bi₂O₂Se over the zone, without and with spin–orbit coupling, each started from r²SCAN, in our DFT code (5 atoms): 34 s on 16 vCPUs (Intel Xeon)."]}